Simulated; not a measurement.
{"material": "amorphous As₂₁Sb₁₃Ge₆S₆₀", "family": "chalcogenide glasses", "design": {"Ge": 6, "As": 21, "Sb": 13, "Si": 0, "Ga": 0, "chalcogens": {"S": 100}}, "nominal_atomic_percent": {"As": 21, "Sb": 13, "Ge": 6, "S": 60.0}, "method": "One small cell of this glass, which a learned potential quenched from the melt. r²SCAN-D3 in the DFT code relaxed the atoms without spin, in a cell whose volume the potential had set, and HSE06 was run on the result. A gap lies between a cell's highest filled and lowest empty levels at Γ. The gap without tail states leaves about four orbitals per hundred atoms out of each band. The formation energy is from the elements' crystals, with no correction. The quench is many orders of magnitude faster than any real melt's, and the glass has no hydrogen or pores, so a deposited film may be denser or lighter. This composition may crystallise or unmix when it is really melted. In tests r²SCAN-D3 lowered the potential's resting cells by 20 to 75 meV/atom, so the potential's structures are approximate.", "check_against_measurements": "None of these values has been checked against measurements.", "atoms_in_the_cell": {"As": 16, "Ge": 5, "S": 47, "Sb": 10}, "shows_crystalline_order": false, "formation_energy_ev_per_atom": -0.161, "r2scan_gap_ev": 0.977, "r2scan_gap_without_tail_states_ev": 2.084, "hse06_gap_ev": 1.443, "hse06_gap_without_tail_states_ev": 2.657, "relaxation": {"converged": true, "steps": 17, "energy_change_ev": -1.364, "largest_force_left_ev_per_angstrom": 0.039}, "structure_from_the_learned_potential": {"cubic_cell_side_angstrom": 12.982, "positions_angstrom": {"As": [[6.889, 11.284, 7.671], [10.446, 11.266, 5.773], [0.483, 6.401, 4.608], [0.707, 3.87, 4.222], [5.213, 0.977, 0.744], [4.859, 7.717, 2.493], [7.646, 11.445, 10.995], [9.08, 2.435, 6.117], [4.213, 8.46, 0.127], [5.835, 5.028, 10.759], [10.983, 8.943, 12.392], [11.896, 9.471, 8.912], [6.868, 6.179, 12.81], [8.951, 4.386, 7.822], [2.535, 3.171, 7.331], [1.71, 0.838, 0.192]], "Ge": [[3.127, 10.573, 2.687], [0.823, 11.709, 4.865], [12.404, 4.692, 7.267], [8.364, 10.442, 3.735], [8.268, 12.81, 1.329]], "S": [[2.806, 8.404, 3.195], [3.275, 1.371, 1.943], [1.445, 4.988, 8.157], [12.145, 6.961, 2.836], [6.343, 8.374, 12.338], [7.297, 9.252, 8.506], [5.35, 11.788, 10.797], [7.974, 0.392, 12.147], [1.154, 11.605, 2.656], [12.45, 2.957, 5.865], [6.852, 2.055, 5.989], [5.651, 3.129, 0.145], [2.52, 2.192, 11.56], [10.926, 11.124, 11.687], [9.324, 3.602, 4.241], [11.76, 6.465, 6.08], [11.88, 12.821, 5.029], [0.867, 8.347, 8.958], [10.818, 8.061, 10.275], [4.623, 11.262, 4.186], [10.468, 9.713, 4.086], [4.922, 11.788, 8.809], [8.595, 12.325, 4.91], [0.217, 8.964, 12.832], [3.978, 8.404, 7.059], [2.788, 3.805, 5.136], [9.419, 3.051, 12.784], [7.833, 10.617, 1.578], [10.946, 4.187, 8.865], [0.72, 9.646, 5.686], [7.971, 3.16, 9.412], [8.164, 6.536, 2.783], [4.437, 5.578, 2.577], [8.301, 12.423, 9.047], [6.697, 0.966, 2.477], [2.18, 0.044, 6.053], [4.069, 10.679, 0.654], [4.527, 3.977, 7.98], [12.309, 5.371, 12.385], [3.74, 5.691, 11.282], [6.414, 6.373, 9.066], [6.572, 5.729, 5.711], [0.156, 2.179, 1.131], [8.928, 6.369, 12.044], [12.439, 11.214, 10.339], [10.309, 0.338, 1.997], [6.93, 9.131, 4.825]], "Sb": [[4.099, 0.625, 4.592], [10.272, 5.119, 0.768], [5.091, 8.431, 9.291], [11.147, 1.29, 12.884], [2.185, 9.971, 7.652], [0.707, 6.759, 0.898], [6.942, 4.528, 3.613], [6.025, 2.035, 8.328], [3.34, 3.998, 0.102], [8.434, 7.214, 5.147]]}}, "structure_relaxed_by_dft": {"cubic_cell_side_angstrom": 12.982, "positions_angstrom": {"As": [[6.674, 11.27, 7.601], [10.431, 11.099, 5.655], [0.548, 6.366, 4.704], [0.839, 3.845, 4.346], [5.203, 1.061, 0.647], [4.71, 7.645, 2.137], [7.655, 11.388, 10.816], [8.998, 2.32, 6.391], [4.033, 8.537, 12.808], [5.734, 5.066, 10.9], [11.446, 8.771, 12.454], [12.461, 10.026, 9.16], [6.8, 6.368, 12.778], [8.865, 4.35, 7.871], [2.427, 3.186, 7.519], [1.67, 0.723, 0.046]], "Ge": [[3.023, 10.486, 2.615], [0.702, 11.762, 4.668], [12.343, 4.699, 7.351], [8.36, 10.268, 3.623], [8.312, 12.73, 1.228]], "S": [[2.781, 8.351, 3.128], [3.292, 1.238, 2.012], [1.361, 5.056, 8.265], [12.181, 6.647, 2.866], [6.211, 8.465, 12.123], [7.237, 9.355, 8.625], [5.386, 11.84, 10.815], [8.001, 0.336, 12.064], [1.025, 11.462, 2.499], [12.477, 2.999, 5.915], [6.74, 1.901, 6.324], [5.636, 3.264, 0.441], [2.903, 1.79, 11.652], [11.214, 11.023, 12.191], [9.142, 3.51, 4.503], [11.812, 6.508, 6.163], [11.736, 12.765, 4.894], [1.566, 9.166, 9.199], [11.338, 8.401, 10.202], [4.364, 11.21, 4.262], [10.447, 9.546, 3.959], [4.753, 11.704, 8.864], [8.543, 12.138, 4.843], [0.656, 8.845, 12.96], [4.063, 8.3, 6.885], [2.889, 3.786, 5.353], [9.727, 3.153, 12.29], [7.956, 10.532, 1.443], [10.9, 4.142, 8.929], [0.697, 9.773, 5.64], [7.861, 3.204, 9.55], [7.931, 6.074, 2.777], [4.1, 5.522, 2.461], [8.09, 12.51, 8.855], [6.721, 0.86, 2.372], [1.906, 0.486, 5.46], [4.079, 10.724, 0.705], [4.405, 4.066, 8.126], [12.28, 5.624, 12.325], [3.666, 5.813, 11.566], [6.29, 6.367, 9.164], [6.343, 5.697, 5.792], [0.164, 2.276, 0.813], [8.88, 6.419, 11.967], [12.797, 11.428, 10.977], [10.246, 0.509, 1.933], [6.864, 8.978, 4.59]], "Sb": [[4.069, 0.641, 4.357], [10.255, 5.122, 0.641], [4.995, 8.43, 9.214], [11.162, 1.252, 12.728], [2.593, 10.214, 7.214], [0.812, 6.621, 0.997], [6.782, 4.187, 3.912], [5.863, 2.11, 8.63], [3.326, 4.172, 0.406], [8.285, 6.994, 5.04]]}}, "run_times": ["a learned potential's quench at 0.5 K/ps in LAMMPS, 4 melts to a run, 4 runs (400 atoms): 5,357 to 7,165 s each on 4 vCPUs (AMD EPYC, Intel Xeon).", "a learned potential's quench of 6 small cells in LAMMPS (82 atoms): 344 s on 4 vCPUs (AMD EPYC).", "r²SCAN-D3 relaxation, 6 runs (78 to 82 atoms): 92 to 172 s each on 16 vCPUs (AMD EPYC, Intel Xeon).", "r²SCAN-D3 single point, 6 runs (78 to 82 atoms): 6 to 16 s each on 16 vCPUs (AMD EPYC, Intel Xeon).", "HSE06 single point, 6 runs (78 to 82 atoms): 20 to 28 s each on 16 vCPUs (AMD EPYC)."]}